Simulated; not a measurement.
{"series": "Reactions of Ru(acac)2(CO)2 in the gas: abstraction at C–H", "what_changes": "the other molecule", "about": "These values are gathered from the members' own records, and the series may have further members that aren't given here. A pair of members is compared in the methods that have both. The methods disagree on it if two put it in opposite orders, each by more than any stated margin, and it's otherwise too close to tell if one is within that margin. Signs are counted likewise. A percentage is null where the mean size is within the margin. Agreement between methods doesn't show that they're right.", "quantities": [{"quantity": "the reaction's enthalpy at 298 K, in kJ/mol", "methods_and_checks": ["Single points in def2-TZVPD in PySCF, on ωB97X-D3(BJ) structures (or in a few cases ωB97X-V's) that the learned potential OrbMol-v2 proposed, with harmonic thermal terms. Each is one reaction of free molecules in the gas, which was listed by rule, and the pair may react faster in another way. Against measurements on small molecules, ωB97M-V missed three of our five marks. Its reaction enthalpies are off by 7 kJ/mol on average (8%) in 27 cases with no transition metal, which passed, and by 20 (24%) in 14 with one, which missed. Its 16 rates of abstraction are off threefold on average, which passed. Its 12 other rates are off twentyfold, and their changes between like cases by 106%, which missed. The worst are its only two of transition metals: Ti(NMe2)4 with NH3 is ten million times too slow, for no known reason, and Fe(CO)4 with H2, which changes spin, 20,000 times too fast. Its 20 activation energies are off by 7 kJ/mol (42%), which missed. In that order CCSD(T), which lacks that Ti case, is off by 6%, 16%, elevenfold, eightfold and 21%. Four more cases have no calculated rate. Nearly all the rates are of silanes and germanes, and none is of Mo, W, Ru, Rh or Ir, nor of an exchange between centres, a silylation, an addition to an oxo or a transfer of O."], "members": [{"member": "Ru(acac)2(CO)2 + CH3 → Ru(CH3C(O)CHC(CH2)O)(acac)(CO)2 + CH4 (acac is acetylacetonate, C5H7O2)", "ωB97M-V": -42.4, "PW6B95-D3(BJ)": -51.1, "PBE0-D3(BJ)": -45.9, "r²SCAN-D4": -47.8}, {"member": "Ru(acac)2(CO)2 + H → Ru(CH3C(O)CHC(CH2)O)(acac)(CO)2 + H2 (acac is acetylacetonate, C5H7O2)", "ωB97M-V": -34.8, "PW6B95-D3(BJ)": -42.9, "PBE0-D3(BJ)": -34.8, "r²SCAN-D4": -56.6}, {"member": "Ru(acac)2(CO)2 + OH → Ru(CH3C(O)CHC(CH2)O)(acac)(CO)2 + H2O (acac is acetylacetonate, C5H7O2)", "note": "Its own record has doubts.", "ωB97M-V": -93.3, "PW6B95-D3(BJ)": -98.3, "PBE0-D3(BJ)": -97.6, "r²SCAN-D4": -106.2}], "agreement": {"margin": 4.0, "all methods": {"on_each_member's_sign": {"agree": 3, "disagree": 0}, "on_each_pair's_order": {"agree": 2, "disagree": 1}}, "PW6B95-D3(BJ) against ωB97M-V": {"on_each_member's_sign": {"agree": 3, "disagree": 0}, "on_each_pair's_order": {"agree": 3, "disagree": 0}, "mean_difference": -7.27, "mean_absolute_difference_as_percent_of_the_mean_size": 12.8, "mean_absolute_difference_in_changes_between_members_as_percent_of_their_mean_size": 6.3}, "PBE0-D3(BJ) against ωB97M-V": {"on_each_member's_sign": {"agree": 3, "disagree": 0}, "on_each_pair's_order": {"agree": 3, "disagree": 0}, "mean_difference": -2.6, "mean_absolute_difference_as_percent_of_the_mean_size": 4.6, "mean_absolute_difference_in_changes_between_members_as_percent_of_their_mean_size": 7.4}, "r²SCAN-D4 against ωB97M-V": {"on_each_member's_sign": {"agree": 3, "disagree": 0}, "on_each_pair's_order": {"agree": 2, "disagree": 1}, "mean_difference": -13.4, "mean_absolute_difference_as_percent_of_the_mean_size": 23.5, "mean_absolute_difference_in_changes_between_members_as_percent_of_their_mean_size": 28.0}}}, {"quantity": "the enthalpy of the fastest path's highest saddle over the free reactants at 298 K, in kJ/mol", "methods_and_checks": ["Single points in def2-TZVPD in PySCF, on ωB97X-D3(BJ) structures (or in a few cases ωB97X-V's) that the learned potential OrbMol-v2 proposed, with harmonic thermal terms. Each is one reaction of free molecules in the gas, which was listed by rule, and the pair may react faster in another way. Against measurements on small molecules, ωB97M-V missed three of our five marks. Its reaction enthalpies are off by 7 kJ/mol on average (8%) in 27 cases with no transition metal, which passed, and by 20 (24%) in 14 with one, which missed. Its 16 rates of abstraction are off threefold on average, which passed. Its 12 other rates are off twentyfold, and their changes between like cases by 106%, which missed. The worst are its only two of transition metals: Ti(NMe2)4 with NH3 is ten million times too slow, for no known reason, and Fe(CO)4 with H2, which changes spin, 20,000 times too fast. Its 20 activation energies are off by 7 kJ/mol (42%), which missed. In that order CCSD(T), which lacks that Ti case, is off by 6%, 16%, elevenfold, eightfold and 21%. Four more cases have no calculated rate. Nearly all the rates are of silanes and germanes, and none is of Mo, W, Ru, Rh or Ir, nor of an exchange between centres, a silylation, an addition to an oxo or a transfer of O."], "members": [{"member": "Ru(acac)2(CO)2 + CH3 → Ru(CH3C(O)CHC(CH2)O)(acac)(CO)2 + CH4 (acac is acetylacetonate, C5H7O2)", "ωB97M-V": 37.2, "PW6B95-D3(BJ)": 26.4, "PBE0-D3(BJ)": 21.1, "r²SCAN-D4": 19.6}, {"member": "Ru(acac)2(CO)2 + H → Ru(CH3C(O)CHC(CH2)O)(acac)(CO)2 + H2 (acac is acetylacetonate, C5H7O2)", "ωB97M-V": 29.9, "PW6B95-D3(BJ)": 19.2, "PBE0-D3(BJ)": 15.4, "r²SCAN-D4": -2.3}, {"member": "Ru(acac)2(CO)2 + OH → Ru(CH3C(O)CHC(CH2)O)(acac)(CO)2 + H2O (acac is acetylacetonate, C5H7O2)", "note": "Its own record has doubts.", "ωB97M-V": -10.9, "PW6B95-D3(BJ)": -19.1, "PBE0-D3(BJ)": -24.3, "r²SCAN-D4": -38.2}], "agreement": {"margin": 4.0, "all methods": {"on_each_member's_sign": {"agree": 2, "disagree": 0, "too_close_to_tell": 1}, "on_each_pair's_order": {"agree": 3, "disagree": 0}}, "PW6B95-D3(BJ) against ωB97M-V": {"on_each_member's_sign": {"agree": 3, "disagree": 0}, "on_each_pair's_order": {"agree": 3, "disagree": 0}, "mean_difference": -9.9, "mean_absolute_difference_as_percent_of_the_mean_size": 38.1, "mean_absolute_difference_in_changes_between_members_as_percent_of_their_mean_size": 5.4}, "PBE0-D3(BJ) against ωB97M-V": {"on_each_member's_sign": {"agree": 3, "disagree": 0}, "on_each_pair's_order": {"agree": 3, "disagree": 0}, "mean_difference": -14.7, "mean_absolute_difference_as_percent_of_the_mean_size": 56.4, "mean_absolute_difference_in_changes_between_members_as_percent_of_their_mean_size": 5.6}, "r²SCAN-D4 against ωB97M-V": {"on_each_member's_sign": {"agree": 2, "disagree": 0, "too_close_to_tell": 1}, "on_each_pair's_order": {"agree": 3, "disagree": 0}, "mean_difference": -25.7, "mean_absolute_difference_as_percent_of_the_mean_size": 98.8, "mean_absolute_difference_in_changes_between_members_as_percent_of_their_mean_size": 30.4}}}]}